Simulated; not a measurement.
{"film": "amorphous In–Ga–Zn oxide (In:Ga:Zn = 10:1:1)", "defect": "one added F", "series": "Added F atoms in amorphous In–Ga–Zn oxide (In:Ga:Zn = 10:1:1), from site to site", "method": "Plane-wave PAW DFT in our DFT code, at the one k-point (¼, ¼, ¼) and at the film's own fixed lattice. r²SCAN found the structures, with the middle of a smooth cutoff at 330 eV in the searches and then at 540 eV. HSE06, DD-PBE0 and HISS are single points at those structures, at 510 eV. DD-PBE0 has 1/ε∞ = 0.25 of exact exchange, by the film's calculated ε∞, and HISS is a double range-separated hybrid. An even number of electrons was relaxed without spin, and then tested for a lower magnetic state in r²SCAN, but not in the hybrids. \"HSE06, relaxed\" is no single point, but has each structure converged again in HSE06. At each charge DFT relaxed starting structures about the site. Where a first round of those gave a form of the wanted sort, with an even number of electrons, a learned potential proposed more. The lowest form of that sort was taken, which needn't be the lowest in the cell. Where hops were searched, it then settled, step by step, into any lower minimum that it reaches with its charge kept, either over less than 0.2 eV or, if that minimum is no hop away, by a way no higher than its lowest hop. The film wasn't annealed about it. Only the ion F⁻ was searched, between the film's atoms or in the place of an O that it pushes out. The first starts lay within about 3.5 Å of the chosen O, and were followed wherever they relaxed to. A hop moves the defect by over 1.5 Å, or changes which anions are bonded to each other. It keeps its charge all the way, and in r²SCAN has a barrier back of at least 0.15 eV. Ways on which the charge leaves for a band weren't aimed at, and don't count. A move of under 2.5 Å counts only if the ion both loses a metal and gains one. Changing places with an O was hardly searched. A hop may only cross the void that it's in, and leaving that can take several times as much, so the lowest doesn't show how mobile it is. A hop's barrier is r²SCAN's highest saddle over the start, with no zero-point energy or correction for images. Where it has several, those within 0.1 eV of that one were tested too, and some lower ones, as where its prefactor is large. Its rate adds the waiting time over any of them that lengthens the wait by a quarter or more in some method. An untested one may still be the slowest. A rate is along that one way, and counts no time in any minimum but the start. A hop's end may fall further. A single hop may be undone, so these aren't the activation energies of diffusion. Climbing-image nudged elastic bands (NEBs) ran towards the likeliest neighbouring minima. A saddle was sought at each hump, and any that converged was relaxed down both sides, until saddles, or NEBs with no hump, joined the two ends, or a few rounds had run. The lowest hops found are given, with each sort of end in turn. Rates are from harmonic transition-state theory with quantum modes and no thermal expansion, times Skodje and Truhlar's tunnelling factor for a parabolic barrier. A prefactor is one saddle's rate divided by exp(−barrier/kT), so it includes the zero-point energy, which the barrier leaves out. Every method's rate has r²SCAN's prefactor, in which any other mode within 15 cm⁻¹ of zero counts as 15. The modes are the whole cell's, at the lower cutoff. Structures and charges are r²SCAN's. A way that was still unjoined after a few rounds of NEBs was dropped, unless those put it under every joined hop, in which case more were run. In, Ga and Zn count as bonded to O, F or N within 2.65, 2.35 and 2.5 Å, and to Cl within 0.35 more. Two anions are bonded within 2.1 Å, or 2.3 with Cl. A metal's count of O leaves out an added O₂. Its bond to O is broken or made if it passes that length by 0.15 Å on both sides.", "film's_making": "The film is modelled by 7 cubic, periodic and stoichiometric cells of 177 atoms, with no surface and no hydrogen of their own. A learned potential cooled each from a melt, at 30 K/ps from 1,900 to 700 K, at no pressure. Most compositions were cooled more slowly, but those like this one then tend to crystallise. 1 more of this film's cells was dropped for beginning to crystallise. r²SCAN relaxed the cells to zero pressure, though a cube keeps a shear stress of about 1 GPa, and aged them: it put a vacancy (neutral, and +2) or a proton at each O, or a hydride beside each metal atom, relaxed, undid that and relaxed again, and kept any form that was over 0.04 eV lower with no O–O or metal–metal bond. A wider search can still find lower ones. A sputtered or ALD film isn't made so, and its structure may differ.", "known_errors": "At 14 sites of seven such defects in two compositions, r²SCAN's search was repeated with about twice the starts and paths. Two, of F and Cl in an O's place, found lower starts and hadn't ended. Of the others' 14 lowest barriers, eight stayed within 0.05 eV, and six fell, by 3 to 23%, so a lower hop is often missed. Converged again in cells four times as large, in r²SCAN at the lower cutoff, 13 barriers moved by 0.06 eV (root mean square; 4% of their mean), and one of them by about 20%. Another, which moves 26 atoms, didn't converge there. At the same structures, 94 r²SCAN barriers, none of them O₂'s, differed in VASP by 0.05 eV (root mean square; 4% of their mean), and the oxide ion's by 9%. Against the RPA at the same structures, 131 barriers of F, Cl, N₂ and the oxide ion differed by 8% in r²SCAN, 4% in HSE06, 5% in DD-PBE0 and 14% in HISS (root mean squares, over their mean of 1.3 eV). These defects' prefactors weren't tested, and nor was the harmonic approximation.", "lab_check": "We know of no measured barrier or rate that is surely this defect's, so these values are unchecked.", "cell": {"atoms": "In60 Ga6 Zn6 O105", "side_Å": 13.34, "film's_density_g/cm³": 6.57}, "site": "cell 1, site 130, an O that was chosen at random, apart from its cell's others", "charges": [{"charge": "−1", "start": {"it_is": "a fluoride ion", "its_anions": [{"atom": "F", "its_metals_(and_how_many_O_each_has)": "Zn at 2.05 Å (4 O), In at 2.33 Å (5 O), In at 2.35 Å (5 O)", "Bader_charge_e": -0.81}]}, "search": "21 relaxations at neighbouring places, 27 NEBs and 24 saddles, some of which may be the same", "hops": [{"hop": "F moves to another place", "its_move_Å": 2.35, "its_metals": {"kept": "Zn", "lost": "In2", "gained": "In2"}, "saddles_on_the_way": 1, "film's_change": {"furthest_move": "F by 2.35 Å", "move_over_0.5_Å": "1 F and 5 O", "bonds_broken": "3 In–O", "bonds_made": "2 In–O"}, "saddle": {"its_unstable_mode_moves_most": "F", "its_anions": [{"atom": "F", "its_metals_(and_how_many_O_each_has)": "Zn at 1.99 Å (4 O), In at 2.28 Å (5 O), In at 2.52 Å (5 O)", "Bader_charge_e": -0.81}], "atoms_within_3.5_Å_of_the_moving_F_xyz": "F 0.00 0.00 0.00; Zn -0.68 1.85 0.25; In 2.24 -0.38 0.22; O 1.20 -1.89 -1.08; In -0.10 -2.47 0.51; O 1.18 -1.39 1.82; O 0.41 2.36 -1.28; O 0.44 1.82 2.00; O -2.57 1.28 -0.11; O -1.90 -2.30 -0.34; In 1.08 -0.64 -2.79; O -1.21 -0.55 -2.88; O 2.74 0.33 -1.77; In 0.62 0.10 3.31", "imaginary_wavenumber_cm⁻¹": 63}, "end": {"it_is": "a fluoride ion", "its_anions": [{"atom": "F", "its_metals_(and_how_many_O_each_has)": "Zn at 2.16 Å (4 O), In at 2.27 Å (5 O), In at 2.36 Å (5 O)", "Bader_charge_e": -0.82}]}, "end_over_the_start_eV": {"r²SCAN": 0.08, "HSE06": 0.06, "DD-PBE0": 0.06, "HISS": 0.06, "HSE06, relaxed": 0.05}, "barrier_eV": {"r²SCAN": 0.71, "HSE06": 0.7, "DD-PBE0": 0.7, "HISS": 0.7, "HSE06, relaxed": 0.69}, "barrier's_range_across_methods": {"eV": 0.01, "percent_of_their_mean": 2}, "zero-point_change_eV": 0.01, "rates": {"100 °C": {"prefactor_THz": 3.9, "log10_of_the_rate_per_second": {"r²SCAN": 3.1, "HSE06": 3.1, "DD-PBE0": 3.1, "HISS": 3.2, "HSE06, relaxed": 3.3}, "range_in_decades": 0.2}, "250 °C": {"prefactor_THz": 4.3, "log10_of_the_rate_per_second": {"r²SCAN": 5.8, "HSE06": 5.9, "DD-PBE0": 5.9, "HISS": 5.9, "HSE06, relaxed": 6.0}, "range_in_decades": 0.1}, "400 °C": {"prefactor_THz": 4.5, "log10_of_the_rate_per_second": {"r²SCAN": 7.4, "HSE06": 7.4, "DD-PBE0": 7.4, "HISS": 7.4, "HSE06, relaxed": 7.5}, "range_in_decades": 0.1}}}, {"hop": "F moves to another place", "its_move_Å": 3.54, "its_metals": {"kept": "In", "lost": "InZn", "gained": "InZn"}, "saddles_on_the_way": 3, "film's_change": {"furthest_move": "F by 3.54 Å", "move_over_0.5_Å": "1 F, 4 O and 1 In", "bonds_broken": "3 In–O", "bonds_made": "5 In–O"}, "saddle": {"its_unstable_mode_moves_most": "F", "its_anions": [{"atom": "F", "its_metals_(and_how_many_O_each_has)": "In at 2.10 Å (5 O), Zn at 2.19 Å (4 O)", "Bader_charge_e": -0.8}], "atoms_within_3.5_Å_of_the_moving_F_xyz": "F 0.00 0.00 0.00; In 2.03 -0.06 -0.53; Zn -0.93 0.78 -1.83; O -2.36 -0.07 -0.63; O 1.03 1.54 -1.68; O 1.71 -1.29 1.51; In -1.88 -2.00 0.10; O -1.40 -1.43 2.08; In -2.53 1.63 0.61; O 2.31 -1.97 -1.22; In 0.56 3.30 -0.60; O -0.30 -3.40 -0.28", "imaginary_wavenumber_cm⁻¹": 114}, "end": {"it_is": "a fluoride ion", "its_anions": [{"atom": "F", "its_metals_(and_how_many_O_each_has)": "In at 2.17 Å (5 O), In at 2.23 Å (5 O), Zn at 2.24 Å (4 O)", "Bader_charge_e": -0.8}]}, "end_over_the_start_eV": {"r²SCAN": 0.78, "HSE06": 0.83, "DD-PBE0": 0.83, "HISS": 0.87, "HSE06, relaxed": 0.84}, "barrier_eV": {"r²SCAN": 1.21, "HSE06": 1.25, "DD-PBE0": 1.25, "HISS": 1.33, "HSE06, relaxed": 1.25}, "barrier's_range_across_methods": {"eV": 0.12, "percent_of_their_mean": 10}, "zero-point_change_eV": -0.03, "rates": {"100 °C": {"prefactor_THz": 32.0, "log10_of_the_rate_per_second": {"r²SCAN": -2.8, "HSE06": -3.3, "DD-PBE0": -3.3, "HISS": -4.5, "HSE06, relaxed": -3.4}, "range_in_decades": 1.7}, "250 °C": {"prefactor_THz": 30.0, "log10_of_the_rate_per_second": {"r²SCAN": 1.8, "HSE06": 1.5, "DD-PBE0": 1.5, "HISS": 0.6, "HSE06, relaxed": 1.4}, "range_in_decades": 1.2}, "400 °C": {"prefactor_THz": 29.0, "log10_of_the_rate_per_second": {"r²SCAN": 4.4, "HSE06": 4.1, "DD-PBE0": 4.1, "HISS": 3.5, "HSE06, relaxed": 4.1}, "range_in_decades": 0.9}}}], "barriers_of_the_other_hops_that_were_found,_in_r²SCAN_at_the_lower_cutoff_eV": [1.49, 1.78, 1.84, 2.13, 2.2, 2.25, 2.6, 2.62], "notes": ["r²SCAN's search also met a minimum 0.44 eV under the start, with the defect 6.6 Å away and 5 of the atoms moved by over 0.5 Å."]}], "note_on_the_runs": "A run of rough relaxations has up to four, with the time of all and the steps of the longest.", "run_times": ["rough r²SCAN relaxations of a search, in our DFT code, 6 runs (178 atoms): 165 to 1,847 s each on 4 vCPUs (AMD EPYC, AMD EPYC 9755, Intel Xeon).", "rough r²SCAN bands, with their saddles and descents, in our DFT code, 27 runs (178 atoms): 331 to 6,173 s each on 4 vCPUs (AMD EPYC, AMD EPYC 9755, Intel Xeon).", "r²SCAN saddle search and single point, in our DFT code, 2 runs (178 atoms): 301 to 309 s each on 8 vCPUs (AMD EPYC, AMD EPYC 9755).", "single points in HSE06, DD-PBE0, HISS, with the search for lower states, in our DFT code, 3 runs (178 atoms): 45 to 87 s each on one H100.", "HSE06 saddle search and single point, in our DFT code, 2 runs (178 atoms): 838 to 1,787 s each on 16 vCPUs (AMD EPYC, Intel Xeon Platinum 8488C).", "r²SCAN relaxation and single point, in our DFT code, 2 runs (178 atoms): 278 to 301 s each on 8 vCPUs (AMD EPYC 9755).", "HSE06 relaxation and single point, in our DFT code, 2 runs (178 atoms): 26 to 33 s each on one H100.", "the whole cell's rough r²SCAN force constants, by finite differences, in our DFT code, 3 runs (178 atoms): 233 to 260 s each on one H100.", "single points in HSE06, DD-PBE0, HISS, with the search for lower states, in our DFT code (178 atoms): 1,733 s on 16 vCPUs (Intel Xeon)."]}